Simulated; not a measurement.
{"formula": "Sr5Ti2N6", "space_group": "P-1", "property": "elastic stiffness", "method": {"name": "r²SCAN, from the stresses under strains of about 1% with the atoms relaxed, at 0 K", "program": "dft", "known_error": "In our tests of r²SCAN on semiconductors and insulators without moments, the bulk modulus was typically 6% from the measured one (167 crystals), and the shear modulus 4%, mostly too high (57)."}, "notes": ["The constants are the independent ones, in Voigt's notation, with x along a and y in the plane of a and b.", "The first three moduli are a polycrystal's, as Hill's means of Reuss's and Voigt's bounds, and they give the sound speeds and the Debye temperature. The hydrostatic bulk modulus is a single crystal's, in the limit of zero pressure. The minimum conductivity is Cahill's estimate of what vibrations alone would carry in the same solid fully disordered, at high temperature, and isn't the crystal's.", "An elastically stable crystal can still have unstable vibrations.", "The remaining notes are on the crystal's structure and ground state.", "The gap in r²SCAN is typically 20 to 30% too narrow, by our tests."], "caution": "The crystal's structure or ground state is in some doubt; see the notes after the results.", "structure": {"cell": {"a": 6.194, "b": 9.22, "c": 9.28, "alpha": 106.29, "beta": 103.01, "gamma": 107.67}, "sites": [["Sr", "2i", 0.0352, 0.2096, 0.0392], ["Sr", "2i", 0.1429, 0.3536, 0.4402], ["Sr", "2i", 0.1862, 0.9339, 0.3969], ["Sr", "2i", 0.1872, 0.4922, 0.8554], ["Sr", "2i", 0.4422, 0.0901, 0.871], ["Ti", "2i", 0.4226, 0.6497, 0.3034], ["Ti", "2i", 0.4582, 0.7422, 0.7044], ["N", "2i", 0.2209, 0.6713, 0.136], ["N", "2i", 0.2396, 0.7654, 0.8127], ["N", "2i", 0.2565, 0.0637, 0.1928], ["N", "2i", 0.2587, 0.1912, 0.65], ["N", "2i", 0.2822, 0.6835, 0.4763], ["N", "2i", 0.4503, 0.4344, 0.262]], "relaxed_in": "r²SCAN", "starting_structure": "a guess, made by putting other elements into another crystal's structure, and relaxing or resizing it with learned potentials"}, "values": {"bulk_modulus_GPa": 79.5, "shear_modulus_GPa": 41.6, "young_modulus_GPa": 106, "poisson_ratio": 0.28, "elastically_stable": true, "elastic_constants_GPa": {"C11": 145, "C12": 48.8, "C13": 43.6, "C22": 158, "C23": 53.6, "C33": 128, "C44": 39.6, "C55": 41.4, "C66": 38.8, "C14": -1.8, "C15": 7.3, "C16": -2.3, "C24": -7.9, "C25": 2.4, "C26": -6.6, "C34": -0.7, "C35": 2.9, "C36": 11.2, "C45": 5.8, "C46": -5.9, "C56": -0.2}, "density_g_per_cm3": 4.5, "hydrostatic_bulk_modulus_GPa": 78.7, "bulk_modulus_bounds_GPa": [78.7, 80.3], "shear_modulus_bounds_GPa": [40.3, 43.0], "universal_anisotropy_index": 0.35, "bulk_over_shear_modulus": 1.91, "young_moduli_along_x_y_z_GPa": [122, 124, 98.9], "linear_compressibilities_along_x_y_z_per_TPa": [4.34, 3.35, 5.02], "longitudinal_sound_speed_km_per_s": 5.48, "transverse_sound_speed_km_per_s": 3.04, "mean_sound_speed_km_per_s": 3.39, "debye_temperature_K": 388, "minimum_lattice_thermal_conductivity_W_per_m_K": 0.95}, "ground_state": {"method": "r²SCAN", "program": "dft", "energy_above_hull_meV_per_atom": 0, "magnetic_order": "none"}, "notes_on_the_results": {"notes": ["The remaining notes are on the crystal's structure and ground state.", "Learned potentials relaxed some other structures of this formula and put them higher, and DFT didn't calculate them, so one may still be lower."]}, "run_times": {"this_property": ["r²SCAN relaxation in a fixed cell for the elastic constants, 13 runs (26 atoms, 45 k-points): from 26 s (4 steps) to 34 s (5 steps) on 16 vCPUs (AMD EPYC), summing to 6.6 min."]}}